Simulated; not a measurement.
{"formula": "Y3Al4Sn2", "space_group": "C2/m", "property": "Bader charges", "method": {"name": "r²SCAN, with Bader's analysis of the density", "program": "our DFT code", "known_error": "In our tests on over 100 crystals, our DFT code's and VASP's mean charges of an element differed by 0.01 e in the median, and by about 0.3 e at most, in perchlorates, where our DFT code's match a calculation with all the electrons."}, "notes": ["A Bader charge is not an oxidation state: in a salt it's usually smaller, and in an alloy it also counts how the atoms share the space.", "Our own script averages the atoms' charges, and gives any maximum of the density on a bond between two like atoms of a non-metal or metalloid to those atoms.", "Electrons between the atoms, as in an electride, count as an atom's unless the density has a maximum there.", "The values leave out spin–orbit coupling."], "caution": "Some of these results are doubtful; see the notes after them.", "values": {"mean_charges_e": {"Y": 1.54, "Al": null, "Sn": -2.23}, "mean_basin_volumes_Å3": {"Y": 17.7, "Al": 17.4, "Sn": 37.9}, "electrons_outside_the_atoms_per_formula_unit": null}, "structure": {"cell": {"a": 11.267, "b": 4.435, "c": 8.698, "beta": 105.63}, "sites": [["Y", "2a", 0, 0, 0], ["Y", "4i", 0.3357, 0, 0.3299], ["Al", "4i", 0.0435, 0, 0.3846], ["Al", "4i", 0.2659, 0, 0.9443], ["Sn", "4i", 0.3823, 0, 0.7196]], "relaxed_in": "r²SCAN", "starting_structure": "a guess, made by putting other elements into a known structure and scaling its cell"}, "ground_state": {"method": "r²SCAN", "program": "our DFT code", "energy_above_hull_meV_per_atom": 83, "magnetic_order": "none"}, "notes_on_the_results": {"notes": ["The density has maxima away from the nuclei, whose 1.89 electrons per formula unit belong to no atom.", "Some are so faint that a small change of the density could remove them. Al has +0.44 e with them and about −0.04 without, so its charge is not settled.", "The basins leave out 5% of the cell, where the density is under 0.001 electrons per bohr³ or belongs to no atom."]}, "run_times": {"this_property": ["Our DFT code, r²SCAN single point with Bader charges (9 atoms, 480 k-points): 19 s on 16 vCPUs (AMD EPYC)."]}}